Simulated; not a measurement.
{"formula": "Cu2MgF8", "space_group": "P2_1/c", "property": "elastic stiffness", "method": {"name": "r²SCAN, from the stresses under strains of about 1% with the atoms relaxed, at 0 K", "program": "dft", "known_error": "In our tests of r²SCAN on semiconductors and insulators without moments, the bulk modulus was typically 6% from the measured one (167 crystals), and the shear modulus 4%, mostly too high (57)."}, "notes": ["The constants are the independent ones, in Voigt's notation, with x along a and y in the plane of a and b.", "The first three moduli are a polycrystal's, as Hill's means of Reuss's and Voigt's bounds, and they give the sound speeds and the Debye temperature. The hydrostatic bulk modulus is a single crystal's, in the limit of zero pressure. The minimum conductivity is Cahill's estimate of what vibrations alone would carry in the same solid fully disordered, at high temperature, and isn't the crystal's.", "An elastically stable crystal can still have unstable vibrations.", "The remaining notes are on the crystal's structure and ground state.", "In our tests on oxides and fluorides of Cu or Ag that is beyond divalent, the gap in r²SCAN was typically 45 to 65% narrower than HSE06's, which may itself be too wide."], "caution": "Some of these results are doubtful; see the notes after them.", "structure": {"cell": {"a": 5.276, "b": 4.951, "c": 10.578, "beta": 108.86}, "sites": [["Cu", "4e", 0.3718, 0.2399, 0.3153], ["Mg", "2a", 0, 0, 0], ["F", "4e", 0.0861, 0.1994, 0.1735], ["F", "4e", 0.1711, 0.2234, 0.4199], ["F", "4e", 0.3404, 0.7127, 0.5447], ["F", "4e", 0.4288, 0.7468, 0.288]], "relaxed_in": "r²SCAN", "starting_structure": "a guess, made by putting other elements into another crystal's structure, and relaxing or resizing it with learned potentials"}, "values": {"bulk_modulus_GPa": 41.5, "shear_modulus_GPa": 22.1, "young_modulus_GPa": 56.3, "poisson_ratio": 0.27, "elastically_stable": true, "elastic_constants_GPa": {"C11": 89.7, "C12": 19.4, "C13": 37.9, "C22": 48.7, "C23": 23.4, "C33": 107, "C44": 20.3, "C55": 43.6, "C66": 9.4, "C15": 2.4, "C25": 3.1, "C35": 13.7, "C46": 3.2}, "density_g_per_cm3": 3.85, "hydrostatic_bulk_modulus_GPa": 37.9, "bulk_modulus_bounds_GPa": [37.9, 45.2], "shear_modulus_bounds_GPa": [18.5, 25.7], "universal_anisotropy_index": 2.1, "bulk_over_shear_modulus": 1.88, "young_moduli_along_x_y_z_GPa": [73.3, 42.0, 82.8], "linear_compressibilities_along_x_y_z_per_TPa": [5.99, 16.4, 3.98], "longitudinal_sound_speed_km_per_s": 4.29, "transverse_sound_speed_km_per_s": 2.39, "mean_sound_speed_km_per_s": 2.67, "debye_temperature_K": 348, "minimum_lattice_thermal_conductivity_W_per_m_K": 0.97}, "ground_state": {"method": "r²SCAN", "program": "dft", "energy_above_hull_meV_per_atom": 103, "magnetic_order": "none"}, "notes_on_the_results": {"notes": ["The crystal is so anisotropic that its polycrystal's shear modulus, and what follows from that, is only a rough guide.", "The remaining notes are on the crystal's structure and ground state.", "Learned potentials relaxed some other structures of this formula and put them higher, and DFT didn't calculate them, so one may still be lower."]}, "run_times": {"this_property": ["r²SCAN relaxation in a fixed cell for the elastic constants, 9 runs (22 atoms, 72 k-points): from 6 s (1 step) to 22 s (5 steps) on 16 vCPUs, summing to 1.9 min."]}}